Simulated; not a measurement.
{"formula": "TaIr3In2", "space_group": "P4/mmm", "property": "plasma frequency and Fermi velocity", "method": {"name": "r²SCAN", "program": "The DFT code and BoltzTraP2 26.3.1", "known_error": "In our tests on 28 metals, its plasma frequencies missed the measured ones by 13% in the median and were mostly too high, most of all in the magnets Fe and FeSn, at 1.7 and 2.6 times the measured."}, "notes": ["BoltzTraP2 interpolated the bands from 507 irreducible k-points. The sums over the Fermi surface are at 300 K, without spin–orbit coupling. The plasma frequency is Drude's, unscreened. All electrons are taken to have one mean free path λ, which isn't calculated. Correlations that make electrons heavier are left out."], "structure": {"cell": {"a": 2.986, "c": 11.119}, "sites": [["Ta", "1a", 0, 0, 0], ["Ir", "1d", 0.5, 0.5, 0.5], ["Ir", "2h", 0.5, 0.5, 0.1581], ["In", "2g", 0, 0, 0.3351]], "relaxed_in": "r²SCAN", "starting_structure": "a guess, made by putting other elements into a known structure and scaling its cell"}, "values": {"plasma_frequency_eV": 5.78, "rms_fermi_velocity_1e5_m_per_s": 6.21, "resistivity_times_mean_free_path_1e-16_ohm_m2": 10.2, "lowest_plasma_frequency_eV": 5.54, "highest_plasma_frequency_eV": 6.24, "resistivity_times_mean_free_path_along_best_axis_1e-16_ohm_m2": 10.1, "resistivity_times_mean_free_path_along_worst_axis_1e-16_ohm_m2": 10.5}, "ground_state": {"method": "r²SCAN", "program": "dft", "energy_above_hull_meV_per_atom": 173, "magnetic_order": "none"}, "notes_on_the_results": {"notes": ["The plasma frequency is 5.54 eV in the ab plane and 6.24 along c, with a root mean square of 5.78. On their own k-mesh, these sums have 0.55 states per eV and atom at the Fermi level.", "The resistivity times λ is 10.1 × 10⁻¹⁶ Ω m² in the ab plane and 10.5 along c, with a harmonic mean of 10.2."]}, "run_times": {"this_property": ["r²SCAN single point with band energies, 4 runs (6 atoms, 486 k-points): from 12 s (bands at 84 k-points) to 24 s (bands at 320 k-points) on 4 vCPUs (AMD EPYC), summing to 72 s.", "r²SCAN single point with band energies (6 atoms, 486 k-points, bands at 507 k-points): 11 s on 16 vCPUs (AMD EPYC).", "BoltzTraP2, band interpolation and Boltzmann transport, 3 runs (6 atoms, 7 bands): from 12 s (84 irreducible k-points) to 19 s (507 irreducible k-points) on 4 vCPUs (AMD EPYC), summing to 44 s.", "Together these used 11 vCPU-minutes."]}}